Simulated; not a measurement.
{"property": "local vibrational modes of a defect", "host": "wurtzite AlN", "formula": "AlN", "defect": "C on a site of N paired with a vacancy of N", "symbol": "C_N–v_N", "charge": "0", "space_group_of_the_host": "P6_3mc", "series": ["Local modes of C on a site of N paired with another defect, in wurtzite AlN", "Local modes of C_N–v_N in wurtzite AlN, by charge", "Local modes of C_N–v_N(0) across hosts"], "method": "Every value is calculated by DFT, and not measured, in the plane-wave PAW program VASP 6.6.1, and is in the meta-GGA r²SCAN unless it's under another method's name. The cell has 72 sites, on the lattice of r²SCAN in our DFT code, with one mean-value k-point, a cutoff of 500 eV and the PAW files Al, C_GW_new and N_GW_new. Each run began with a rough one in PBEsol. The form and spin that it starts from were the lowest at this charge in HSE06, in a search of many sites, shapes and spins in our DFT code, on an earlier build, in which this charge is stable for some Fermi levels. That leaves out states whose carrier spreads into the host's bands. Such a search misses a lower form in about 4% of cases. r²SCAN relaxed that start, and moved the light atom (C#1) by ±0.02 Å along three axes. The other force constants began as the perfect supercell's in r²SCAN, with guessed springs for new bonds. Those that a local mode needs were then calculated, by further moves along it, until at least 95% of it lay along calculated moves. That analysis is by our own code. To compare methods, the screened hybrid HSE06 and the GGAs PBEsol and RPBE were each set to relax the defect in that cell, and to move one light atom there along its stiffest axis. All keep that one lattice. Each method's own would change its values. There is no dispersion term, spin–orbit coupling, temperature or zero-point expansion of the lattice.", "lab_check": "For modes of heavier atoms, r²SCAN passed a check against 45 measured lines in semiconductors, with none in an oxide. It found no mode for one. Its harmonic values of the rest were 2.0% off on average and 9% at worst, and its changes between defects in one host were 8% off, with the right sign in 269 of the 270 that were over 3%. HSE06 was about 2% off, and PBEsol and RPBE 3 to 4% too low. Over both H and heavier atoms, 45 isotope shifts were 4.6% off. Most of the measured lines were read in abstracts, reviews and tables, and no mode in a gap of the host's bands was among them.", "known_error": "In 95 defects in oxides, nitrides and other crystals with wide gaps, a cell of about twice this size changed local modes by 0.5% on average and 2.6% at most, but for one that relaxed otherwise. A 2×2×2 k-mesh changed those of about 120 defects by 0.2% on average and 3% at most. Harder PAW files at 950 eV changed 115 defects' modes by 0.5% on average and 7% at most. Moving every atom changed three defects' by at most 0.2%. A mode near a band's edge can count as local in one cell and not in another, and one can be missed if it's weakly localised, above all in a gap, or if it lies mostly on a displaced neighbour. Under 1,000 cm⁻¹ HSE06's values, which come from its forces, are now and then rough. ", "definitions": "A local mode here lies outside the perfect crystal's phonon bands (over 1% above their top, or in a gap and 2.5% clear of them), and has at least 30% of its kinetic energy on the light atoms and their neighbours. The defect's other atoms may have modes of their own, which are given apart, and only where they were calculated and lie over 2% above the bands. The point group is that of the atoms within about 3 Å of the defect, to 0.05 Å. Modes that it makes degenerate are given as one, at their mean, since the cell's shape and its k-points can split them, and can lower the point group too. Wavenumbers are harmonic unless they're called anharmonic, and are for each element's commonest isotope. Whether a mode shows in infrared absorption or Raman scattering isn't calculated. A light atom's force constants and own wavenumbers are with every other atom held, along its three principal axes, and aren't lines of a spectrum. Its quartiles are those of the wavenumbers among which its kinetic energy along that axis is shared once all atoms move. Inside the host's bands these are rough, since they rest mostly on the perfect crystal's force constants, and are no sharp lines. A small v is a vacancy.", "structure_in_r²SCAN": {"shape": "One C lies on a 4-fold site of N, with 4 Al at 1.86 to 1.94 Å. A 4-fold site of N is empty, 3.01 Å from the C.", "point_group": "Cs", "atoms_Å": {"C#1": "0.000 0.000 0.000", "Al#2": "1.577 -0.908 0.402", "Al#3": "-1.575 -0.911 0.527", "Al#4": "0.004 1.820 0.527", "Al#5": "-0.001 0.000 -1.942"}, "largest_force_left_eV/Å": 0.008}, "electrons_in_r²SCAN": {"net_spin_μB": 0, "least_gap_within_one_spin_at_the_k_point_eV": 3.74, "energies_of_other_net_spins_above_it_unrelaxed_eV": {"2 μB": 3.14}}, "top_of_the_host's_phonon_bands_in_r²SCAN": "898 cm⁻¹, from the force constants of a perfect cell of 160 sites. Those lack the long-range field of the longest longitudinal optical waves, which may lie higher, or in a gap. Without that field a gap among the optical bands can also close, and a mode in it then isn't listed.", "local_modes": "In r²SCAN none was found about C#1, whose motion is shared among the host's own modes, or only weakly localised.", "light_atoms_in_r²SCAN": [{"atom": "C#1", "neighbours_Å": {"Al#2": 1.863, "Al#3": 1.894, "Al#4": 1.895, "Al#5": 1.942}, "principal_axes": [{"axis": "-0.87 0.49 0.12", "force_constant_eV/Å²": 28.9, "own_wavenumber_cm⁻¹": 809, "quartiles_cm⁻¹": [780, 910, 910]}, {"axis": "0.49 0.87 0.00", "force_constant_eV/Å²": 26.6, "own_wavenumber_cm⁻¹": 776, "quartiles_cm⁻¹": [780, 880, 880]}, {"axis": "0.10 -0.06 0.99", "force_constant_eV/Å²": 19.2, "own_wavenumber_cm⁻¹": 659, "quartiles_cm⁻¹": [620, 700, 740]}]}], "own_wavenumber_of_C#1_along_its_stiffest_axis": {"by_method_cm⁻¹": {"r²SCAN": 809, "HSE06": 808, "PBEsol": 789, "RPBE": 795}, "methods'_range_as_%_of_their_mean": 2.5}, "bonds_by_method_Å": {"mean from C#1 to Al#2, Al#3 and Al#4": {"r²SCAN": 1.884, "HSE06": 1.884, "PBEsol": 1.887, "RPBE": 1.886}}, "host_crystal": {"primitive_cell_Å": ["3.1071 0.0000 0.0000", "-1.5536 2.6908 0.0000", "0.0000 0.0000 4.9789"], "supercell_matrices": {"72 sites": [[-3, -1, -1], [3, 1, -1], [0, -3, 1]]}}, "run_times": ["r²SCAN relaxation, force constants and local modes, in VASP, in the small cell (71 atoms): 1,476 s on 16 vCPUs (AMD EPYC).", "HSE06 relaxation and displacements, in VASP, in the small cell (71 atoms): 486 s on 16 vCPUs (AMD EPYC).", "PBEsol relaxation and displacements, in VASP, in the small cell (71 atoms): 122 s on 16 vCPUs (AMD EPYC).", "RPBE relaxation and displacements, in VASP, in the small cell (71 atoms): 120 s on 16 vCPUs (AMD EPYC).", "r²SCAN single point at another spin, in VASP, in the small cell (71 atoms): 139 s on 16 vCPUs (AMD EPYC)."]}